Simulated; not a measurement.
{"formula": "Al2Se3", "space_group": "Imm2", "property": "orbital make-up of the electronic states", "method": {"name": "r²SCAN+rVV10, with Löwdin's projections of the states", "program": "our DFT code", "known_error": "In our tests on 61 crystals, our DFT code and VASP agreed within 0.05 eV on a centre and 1 point on a share nine times in ten, but another choice of orbitals often changes a share by 10 to 60% of itself, and typically moves a centre by 0.1 eV, or by 0.3 for an early metal's d and 0.7 for a metal's p."}, "notes": ["Our DFT code projects the states on free atoms' orbitals, made orthogonal by Löwdin's method, and our own script averages over energy, so counts and shares are approximate.", "A shell's centre is the mean energy of the middle 80% of its filled states, over all its element's atoms, and its marks are the means around their 10% and 90% points. Its count includes its share of the bonds, so a formally empty shell has one too.", "Energies are from the valence-band top, and states are counted down to −17 eV. A shell may have gaps between its marks, so its centre is a mean and needn't be a level. Weight in a distant band can pull a mark far out, and the centre too.", "The shares of the highest filled and the lowest empty state are means over any states that are degenerate with them. Those within 0.3 eV can differ, since a flatter band nearby can outweigh that state.", "The rest of the states lies in shells that aren't named, such as most elements' outer s, or in no orbital, as between the atoms.", "These states are calculated without spin–orbit coupling, which would split Se 4p.", "The remaining notes are on the crystal's structure and ground state.", "The gap in r²SCAN+rVV10 is typically 20 to 30% too narrow, by our tests."], "caution": "The crystal's structure or ground state is in some doubt; see the notes after the results.", "structure": {"cell": {"a": 3.834, "b": 11.582, "c": 5.579}, "sites": [["Al", "4d", 0, 0.1594, 0], ["Se", "2a", 0, 0, 0.25], ["Se", "4d", 0, 0.337, 0.2312]], "relaxed_in": "r²SCAN+rVV10", "starting_structure": "a guess, made by putting other elements into another crystal's structure, and relaxing or resizing it with learned potentials"}, "values": {"filled_shells": {"Al 3p": {"electrons_per_atom": 1.6, "centre_eV": null, "lower_mark_eV": null, "upper_mark_eV": -2.3}, "Se 4p": {"electrons_per_atom": 4.6, "centre_eV": -3.15, "lower_mark_eV": -5.9, "upper_mark_eV": -1.3}}, "shares_within_0.3_eV_of_the_valence_band_top_percent": {"Se 4p": 94, "Al 3p": 4, "the rest": 2}, "shares_within_0.3_eV_of_the_conduction_band_bottom_percent": {"Al 3p": 62, "Se 4p": 8, "the rest": 29}, "shares_of_the_highest_filled_state_percent": {"Se 4p": 97, "Al 3p": 1, "the rest": 2}, "shares_of_the_lowest_empty_state_percent": {"Al 3p": 68, "Se 4p": 3, "the rest": 29}}, "ground_state": {"method": "r²SCAN+rVV10", "program": "our DFT code", "energy_above_hull_meV_per_atom": 9, "magnetic_order": "none"}, "notes_on_the_results": {"notes": ["Part of Al 3p lies far down, among the s bands, which pull its lower mark down to −13.8 eV, and can pull its centre too, which comes out at −6.36 eV, so neither is given as a value.", "The remaining notes are on the crystal's structure and ground state.", "The crystal lies 9 meV per atom above another structure of this formula, one built by analogy with a form of GaCrSe₃, in space group Pnma."]}, "run_times": {"this_property": ["Our DFT code, r²SCAN+rVV10 single point with density of states (5 atoms, 7×7×7 k-mesh, 15×15×15 k-mesh for the density of states): 21 s on 16 vCPUs (AMD EPYC)."]}}